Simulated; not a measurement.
{"formula": "TiMn6Al6", "space_group": "Imm2", "property": "plasma frequency and Fermi velocity", "method": {"name": "r²SCAN", "program": "The DFT code and BoltzTraP2 26.3.1", "known_error": "In our tests on 28 metals, its plasma frequencies missed the measured ones by 13% in the median and were mostly too high, most of all in the magnets Fe and FeSn, at 1.7 and 2.6 times the measured."}, "notes": ["BoltzTraP2 interpolated the bands from 660 irreducible k-points. The sums over the Fermi surface are at 300 K, without spin–orbit coupling. The plasma frequency is Drude's, unscreened. All electrons are taken to have one mean free path λ, which isn't calculated. Correlations that make electrons heavier are left out.", "These are the figures of the magnetic order that is given, and can change much with that order.", "The remaining notes are on the crystal's structure and ground state.", "r²SCAN can give a metal moments that are too large, or that the real one lacks, and can choose the wrong order."], "values": {"plasma_frequency_eV": 1.74, "rms_fermi_velocity_1e5_m_per_s": 2.33, "resistivity_times_mean_free_path_1e-16_ohm_m2": 39.7, "lowest_plasma_frequency_eV": 1.53, "highest_plasma_frequency_eV": 2.05, "resistivity_times_mean_free_path_along_best_axis_1e-16_ohm_m2": 30.2, "resistivity_times_mean_free_path_along_worst_axis_1e-16_ohm_m2": 50.1}, "structure": {"cell": {"a": 8.591, "b": 8.817, "c": 5.03}, "sites": [["Ti", "2a", 0, 0, 0], ["Mn", "4c", 0.2399, 0, 0.4893], ["Mn", "8e", 0.2478, 0.2541, 0.2213], ["Al", "4c", 0.3359, 0, 0.0041], ["Al", "4d", 0, 0.176, 0.4754], ["Al", "4d", 0, 0.3455, 0.9565]], "relaxed_in": "r²SCAN", "starting_structure": "a guess, made by putting other elements into a known structure and scaling its cell"}, "ground_state": {"method": "r²SCAN", "program": "dft", "energy_above_hull_meV_per_atom": 113, "magnetic_order": "antiferromagnetic"}, "notes_on_the_results": {"notes": ["The plasma frequency is 2.05 eV along a, 1.60 along c and 1.53 along b, with a root mean square of 1.74. On their own k-mesh, these sums have 0.31 states per eV and atom at the Fermi level.", "The resistivity times λ is 30.2 × 10⁻¹⁶ Ω m² along a, 44.6 along c and 50.1 along b, with a harmonic mean of 39.7.", "The remaining notes are on the crystal's structure and ground state.", "The crystal's relaxation began in space group Immm with 13 atoms in the primitive cell, and didn't keep that symmetry.", "Against the structure on which the magnetic orders were first compared, the lowest one's relaxation shifts atoms by up to 0.13 Å."]}, "run_times": {"this_property": ["r²SCAN single point with band energies, 8 runs (26 atoms, 224 k-points, spin-polarised): from 53 s (bands at 48 k-points) to 3.7 min (bands at 320 k-points) on 16 vCPUs (AMD EPYC), summing to 19 min.", "BoltzTraP2, band interpolation and Boltzmann transport, 4 runs (26 atoms, 20 bands): from 3 s (48 irreducible k-points) to 6 s (660 irreducible k-points) on 4 vCPUs (AMD EPYC), summing to 16 s.", "Together these used 5.2 vCPU-hours."]}}